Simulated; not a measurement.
{"series": "Interstitial H at the dislocations of Al", "what_changes": "the dislocation", "about": "These values are gathered from the members' own records, and the series may have further members that aren't given here. A pair of members is compared in the methods that have both. The methods disagree on it if two put it in opposite orders, each by more than any stated margin, and it's otherwise too close to tell if one is within that margin. Signs are counted likewise. A percentage is null where the mean size is within the margin. Agreement between methods doesn't show that they're right.", "quantities": [{"quantity": "the binding energy at the best place found, in eV (positive for attraction)", "methods_and_checks": ["Plane-wave PAW DFT, on periodic arrays of dislocations 1 to 4 nm apart. PBEsol relaxed the structures, or RPBE those of Fe, Co and Ni, and the other methods are single points. This kind of calculation narrowly missed its check against measurements. r²SCAN gave 9 of 13 bindings within a factor of 1.5 (median error 18%), while H in Al, N in Fe, O in Ta and Ag in Al were 36 to 70% too weak. Differences between like cases had 13 of 16 signs right, but a median error of 53%, where 50% was allowed. That covers only the hosts Al, Fe, Ni, Cu, Ag, Ta and W."], "members": [{"member": "1/2⟨110⟩ 60° dislocation", "PBEsol": 0.18, "r²SCAN": 0.21, "RPBE": 0.16}, {"member": "1/2⟨110⟩ edge dislocation", "note": "Its record lists doubts.", "PBEsol": 0.18, "r²SCAN": 0.18, "RPBE": 0.16}], "agreement": {"margin": 0.03, "all methods": {"on_each_member's_sign": {"agree": 2, "disagree": 0}, "on_each_pair's_order": {"agree": 0, "disagree": 0, "too_close_to_tell": 1}}, "r²SCAN against PBEsol": {"on_each_member's_sign": {"agree": 2, "disagree": 0}, "on_each_pair's_order": {"agree": 0, "disagree": 0, "too_close_to_tell": 1}, "mean_difference": 0.015, "mean_absolute_difference_as_percent_of_the_mean_size": 8.3, "mean_absolute_difference_in_changes_between_members_as_percent_of_their_mean_size": null}, "RPBE against PBEsol": {"on_each_member's_sign": {"agree": 2, "disagree": 0}, "on_each_pair's_order": {"agree": 0, "disagree": 0, "too_close_to_tell": 1}, "mean_difference": -0.02, "mean_absolute_difference_as_percent_of_the_mean_size": 11.1, "mean_absolute_difference_in_changes_between_members_as_percent_of_their_mean_size": null}}}]}